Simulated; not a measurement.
{"formula": "Ba4Sb2O9", "space_group": "P6_3/m", "property": "Bader charges", "method": {"name": "r²SCAN, with Bader's analysis of the density", "program": "our DFT code", "known_error": "In our tests on over 100 crystals, our DFT code's and VASP's mean charges of an element differed by 0.01 e in the median, and by about 0.3 e at most, in perchlorates, where our DFT code's match a calculation with all the electrons."}, "notes": ["A Bader charge is not an oxidation state: in a salt it's usually smaller, and in an alloy it also counts how the atoms share the space.", "Our own script averages the atoms' charges, and gives any maximum of the density on a bond between two like atoms of a non-metal or metalloid to those atoms.", "The values leave out spin–orbit coupling.", "The remaining notes are on the crystal's structure and ground state.", "The gap in r²SCAN is typically 20 to 30% too narrow, by our tests."], "values": {"mean_charges_e": {"Ba": 1.61, "Sb": 2.95, "O": -1.37}, "mean_basin_volumes_Å3": {"Ba": 25.4, "Sb": 9.4, "O": 16.1}}, "structure": {"cell": {"a": 6.102, "c": 16.468}, "sites": [["Ba", "2a", 0, 0, 0.25], ["Ba", "2b", 0, 0, 0], ["Ba", "4f", "1/3", "2/3", 0.1258], ["Sb", "4f", "1/3", "2/3", 0.6613], ["O", "6h", 0.4785, 0.0497, 0.25], ["O", "12i", 0.1104, 0.3529, 0.6072]], "relaxed_in": "r²SCAN", "starting_structure": "a guess, made by putting other elements into another crystal's structure, and relaxing or resizing it with learned potentials"}, "ground_state": {"method": "r²SCAN", "program": "our DFT code", "energy_above_hull_meV_per_atom": 0, "magnetic_order": "none"}, "run_times": {"this_property": ["Our DFT code, r²SCAN single point with Bader charges (30 atoms, 108 k-points): 13 s on 16 vCPUs (AMD EPYC)."]}}